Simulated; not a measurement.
{"material": "amorphous Si₆₃Mg₃₇ oxynitride with 21% N", "family": "silicate, aluminate and oxynitride glasses", "design": {"Al": 0, "Mg": 37, "Sr": 0, "La": 0, "Y": 0, "Sc": 0, "Ta": 0, "Ti": 0, "nitrogen": 21}, "nominal_atomic_percent": {"Si": 25.45, "Mg": 14.95, "O": 47.08, "N": 12.52}, "method": "One small cell of this glass, which a learned potential quenched from the melt. r²SCAN in the DFT code relaxed the atoms without spin, in a cell whose volume the potential had set, and HSE06 was run on the result. A gap lies between a cell's highest filled and lowest empty levels at Γ, so tail and defect states count. The formation energy is from the elements' crystals and O₂ and N₂ molecules, with no correction. The quench is many orders of magnitude faster than any real melt's, and the glass has no hydrogen or pores, so a deposited film may be denser or lighter. This composition may crystallise, unmix or lose nitrogen when it is really melted.", "check_against_measurements": "None of these values has been checked against measurements.", "atoms_in_the_cell": {"Mg": 12, "N": 10, "O": 39, "Si": 21}, "shows_crystalline_order": false, "formation_energy_ev_per_atom": -2.474, "r2scan_gap_ev": 3.345, "hse06_gap_ev": 4.272, "relaxation": {"converged": true, "steps": 7, "energy_change_ev": -0.116, "largest_force_left_ev_per_angstrom": 0.026}, "structure_from_the_learned_potential": {"cubic_cell_side_angstrom": 10.084, "positions_angstrom": {"Mg": [[0.322, 9.577, 2.698], [5.111, 1.838, 0.592], [9.638, 2.874, 4.908], [0.968, 2.427, 8.02], [10.082, 4.297, 0.428], [6.572, 3.94, 5.928], [5.57, 8.967, 5.274], [3.847, 6.374, 6.193], [0.74, 7.566, 7.47], [6.829, 10.01, 2.17], [1.94, 4.629, 3.616], [3.072, 2.571, 5.606]], "N": [[3.132, 1.399, 1.173], [3.529, 9.362, 9.147], [5.102, 2.833, 8.725], [0.317, 4.61, 8.41], [9.039, 9.876, 6.842], [3.217, 4.939, 9.3], [1.718, 3.983, 1.569], [5.448, 5.513, 7.288], [8.435, 5.425, 1.021], [9.526, 7.322, 5.848]], "O": [[2.375, 3.594, 7.124], [7.276, 7.781, 1.973], [2.172, 6.547, 1.236], [9.919, 7.586, 1.929], [7.458, 9.675, 5.057], [8.028, 6.434, 8.234], [0.751, 1.744, 6.135], [4.164, 4.829, 1.9], [5.849, 5.263, 9.839], [5.032, 2.773, 5.995], [5.457, 9.016, 3.334], [8.44, 6.163, 3.683], [2.164, 6.271, 7.127], [0.329, 4.749, 4.657], [3.634, 5.212, 4.511], [0.565, 7.48, 9.364], [5.863, 7.942, 8.764], [7.875, 3.997, 8.823], [6.324, 0.751, 7.147], [5.856, 10.059, 0.382], [1.599, 9.194, 1.078], [8.445, 2.77, 3.038], [4.061, 8.433, 6.45], [3.711, 0.929, 6.977], [1.647, 9.356, 6.992], [0.569, 9.705, 4.559], [5.516, 6.48, 3.375], [8.714, 0.322, 1.991], [7.966, 2.284, 5.771], [6.084, 4.061, 3.728], [6.017, 1.586, 2.692], [6.874, 7.743, 6.409], [1.419, 0.979, 9.137], [8.46, 4.877, 6.245], [9.295, 2.549, 0.471], [6.649, 3.379, 1.155], [0.694, 1.619, 2.495], [4.769, 7.782, 1.059], [2.626, 2.734, 3.7]], "Si": [[4.783, 5.064, 3.382], [3.264, 9.481, 7.426], [8.512, 6.673, 2.115], [9.264, 1.816, 1.851], [1.994, 4.912, 8.001], [5.662, 7.739, 2.406], [6.479, 6.818, 7.779], [8.34, 8.482, 6.006], [4.87, 4.545, 8.7], [6.807, 2.944, 2.726], [5.083, 1.879, 7.348], [2.403, 0.288, 0.093], [9.283, 5.864, 5.054], [7.259, 4.571, 0.181], [8.803, 5.008, 7.93], [7.715, 0.79, 6.262], [1.055, 7.646, 0.75], [2.166, 2.384, 2.149], [0.513, 0.118, 6.055], [5.029, 8.807, 9.862], [2.849, 5.072, 0.895]]}}, "structure_relaxed_by_dft": {"cubic_cell_side_angstrom": 10.084, "positions_angstrom": {"Mg": [[0.315, 9.591, 2.701], [5.091, 1.815, 0.584], [9.653, 2.831, 4.862], [0.989, 2.421, 8.026], [10.082, 4.302, 0.435], [6.541, 3.962, 5.937], [5.569, 9.033, 5.289], [3.853, 6.403, 6.203], [0.752, 7.579, 7.489], [6.834, 10.031, 2.176], [1.943, 4.644, 3.624], [3.045, 2.544, 5.609]], "N": [[3.114, 1.401, 1.175], [3.534, 9.372, 9.161], [5.09, 2.823, 8.698], [0.317, 4.614, 8.4], [9.044, 9.861, 6.844], [3.209, 4.943, 9.293], [1.714, 3.992, 1.573], [5.445, 5.503, 7.282], [8.424, 5.43, 1.008], [9.543, 7.3, 5.849]], "O": [[2.395, 3.608, 7.124], [7.284, 7.801, 1.989], [2.168, 6.55, 1.258], [9.922, 7.58, 1.933], [7.479, 9.649, 5.046], [8.027, 6.425, 8.241], [0.768, 1.727, 6.136], [4.163, 4.836, 1.896], [5.857, 5.258, 9.83], [5.022, 2.764, 5.963], [5.457, 9.027, 3.336], [8.455, 6.155, 3.681], [2.157, 6.273, 7.105], [0.322, 4.728, 4.673], [3.643, 5.244, 4.508], [0.596, 7.452, 9.368], [5.857, 7.929, 8.767], [7.868, 3.979, 8.811], [6.294, 0.726, 7.079], [5.855, 10.05, 0.391], [1.585, 9.203, 1.089], [8.427, 2.793, 3.042], [4.077, 8.451, 6.459], [3.7, 0.936, 6.972], [1.665, 9.338, 6.97], [0.563, 9.702, 4.564], [5.528, 6.494, 3.383], [8.718, 0.341, 2.034], [7.978, 2.264, 5.761], [6.068, 4.062, 3.718], [5.995, 1.594, 2.711], [6.872, 7.745, 6.409], [1.411, 0.963, 9.133], [8.427, 4.859, 6.238], [9.316, 2.558, 0.489], [6.651, 3.348, 1.135], [0.685, 1.66, 2.552], [4.781, 7.773, 1.063], [2.643, 2.762, 3.707]], "Si": [[4.782, 5.081, 3.369], [3.266, 9.487, 7.441], [8.506, 6.676, 2.102], [9.275, 1.837, 1.867], [1.99, 4.922, 7.981], [5.672, 7.752, 2.41], [6.484, 6.813, 7.78], [8.353, 8.462, 6.005], [4.861, 4.535, 8.702], [6.795, 2.94, 2.717], [5.076, 1.882, 7.317], [2.399, 0.297, 0.093], [9.273, 5.84, 5.065], [7.261, 4.557, 0.178], [8.802, 4.998, 7.934], [7.721, 0.768, 6.25], [1.065, 7.657, 0.753], [2.174, 2.392, 2.162], [0.519, 0.106, 6.061], [5.034, 8.8, 9.868], [2.844, 5.078, 0.892]]}}, "run_times": ["a learned potential's quench at 7 K/ps in LAMMPS, 4 melts to a run, 4 runs (401 atoms): 3,602 to 3,686 s each on 4 vCPUs (Intel Xeon).", "a learned potential's quench of 6 small cells in LAMMPS (79 atoms): 233 s on 4 vCPUs (AMD EPYC).", "r²SCAN relaxation, 6 runs (79 to 82 atoms): 17 to 62 s each on 16 vCPUs (AMD EPYC, Intel Xeon).", "r²SCAN single point, 6 runs (79 to 82 atoms): 5 to 8 s each on 16 vCPUs (AMD EPYC).", "HSE06 single point, 6 runs (79 to 82 atoms): 13 to 15 s each on 16 vCPUs (AMD EPYC)."]}